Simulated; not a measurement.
{"formula": "Ta4Cu2N", "space_group": "Fd-3m", "property": "plasma frequency and Fermi velocity", "method": {"name": "r²SCAN", "program": "The DFT code and BoltzTraP2 26.3.1", "known_error": "In our tests on 28 metals, its plasma frequencies missed the measured ones by 13% in the median and were mostly too high, most of all in the magnets Fe and FeSn, at 1.7 and 2.6 times the measured."}, "notes": ["BoltzTraP2 interpolated the bands from 29 irreducible k-points. The sums over the Fermi surface are at 300 K, without spin–orbit coupling. The plasma frequency is Drude's, unscreened. All electrons are taken to have one mean free path λ, which isn't calculated. Correlations that make electrons heavier are left out."], "values": {"plasma_frequency_eV": 2.57, "rms_fermi_velocity_1e5_m_per_s": 2.71, "resistivity_times_mean_free_path_1e-16_ohm_m2": 20.9}, "structure": {"origin_choice": 2, "cell": {"a": 11.612}, "sites": [["Ta", "16c", 0, 0, 0], ["Ta", "48f", 0.4376, 0.125, 0.125], ["Cu", "32e", 0.2093, 0.2093, 0.2093], ["N", "16d", 0.5, 0.5, 0.5]], "relaxed_in": "r²SCAN", "starting_structure": "a guess, made by putting other elements into another crystal's structure, and relaxing or resizing it with learned potentials"}, "ground_state": {"method": "r²SCAN", "program": "dft", "energy_above_hull_meV_per_atom": 0, "magnetic_order": "none"}, "notes_on_the_results": {"notes": ["On their own k-mesh, these sums have 0.48 states per eV and atom at the Fermi level."]}, "run_times": {"this_property": ["r²SCAN single point with band energies, 3 runs (28 atoms, 5×5×5 k-mesh): from 16 s (bands at 16 k-points) to 2.5 min (bands at 320 k-points) on 16 vCPUs (Intel Xeon), summing to 3.1 min.", "BoltzTraP2, band interpolation and Boltzmann transport, 2 runs (28 atoms, 17 bands): 3 s (16 irreducible k-points) and 3 s (29 irreducible k-points) on 4 vCPUs (Intel Xeon).", "Together these used 51 vCPU-minutes."]}}